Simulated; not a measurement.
{"subject": "a clean grain boundary", "material": "TaN (WC type)", "boundary": "(10-11) twin boundary", "method": "Plane-wave PAW DFT in our DFT code, at 0 K, without vibrations or spin–orbit coupling. The cell is a periodic bicrystal of 32 atoms, with two equivalent boundaries about 16 Å apart. r²SCAN relaxed its atoms (to 0.01 eV/Å, from a shaken start in place of the program's test for saddles) and its third vector, with the other two held at r²SCAN's bulk lattice. The boundary's energy is the bicrystal's excess over the perfect crystal, on the same k-points in the plane. The work of separation is the energy to part one boundary into two faces in the same repeat, so it has no plastic work and no larger reconstruction. The faces are as the cut leaves them, and may keep part of the boundary. r²SCAN relaxed the faces on a coarser mesh, and their energy is on the bicrystal's. The values in PBEsol and RPBE are single points on r²SCAN's structures, scaled evenly to each method's own bulk volume. The bicrystal's mesh has 288 k-points, a Gaussian smearing of 0.15 eV is extrapolated to none, and the smooth cutoff's middle is 510 eV in r²SCAN, 480 eV in PBEsol and 480 eV in RPBE. The search for lower electronic states was on for these energies.", "search": "Potentials only proposed the structures. 859 trials, many with annealing, varied the grains' slide and the boundary's number of atoms, in repeats of up to 8 coincidence cells, at the crystal's own composition. Most ran on the learned potential NEP89, and the learned potential PET-MAD ranked the best. The first two searches, which were independent, ended on the same energy. No other form came close on the potential, and r²SCAN relaxed this one. The cut is the weakest that the potential found among 9 flat and wavy ones.", "lab_check": "Our energies of conducting compounds' boundaries have no lab check, as we found no usable measurement.", "our_tests": "These are of samples from all our crystals. Of 62 boundaries searched again, about three times as long and from other seeds, 4 fell by 3 to 5% in energy and no other by over 1%. In 30, grains 1.7 times as thick changed the energy by 1.3% on average (at most 6.5%), and the excess volume by 0.03 Å (10% of its mean). Relaxing 13 again, with no symmetry and the program's own tolerances and test for saddles, left 12 within 0.5%, while one grain of the other transformed. On six, VASP's r²SCAN was within 3% of our DFT code's in the work of separation, and in the energy within 4%, or 0.003 J/m² for a twin of 0.02.", "doubts": ["Its work of separation is an upper bound, as a larger repeat or a further search may find a weaker cut."], "geometry": {"relation": "The upper grain is the lower one turned by 180° about the boundary's normal.", "disorientation_deg": 83, "lower_grain's_directions": {"x": "[1-210]", "y": "[10-1-2]"}, "r²SCAN_lattice_constants_A": [2.937, 2.937, 2.885], "in_series": ["twins by 180° on planes through [1-210], at 97° (twice the plane's angle to (0001))", "twins by 180° about the boundary's normal"]}, "boundary_energy_J_m2": {"r²SCAN": 1.628, "PBEsol": 1.628, "RPBE": 1.386}, "work_of_separation_J_m2": {"r²SCAN": 4.86, "PBEsol": 5.09, "RPBE": 4.04}, "agreement": "The methods agree on the sign of the boundary's energy, and span 15% of r²SCAN's value. The methods agree on the sign of the work of separation, and span 22% of r²SCAN's value.", "r²SCAN_form": {"about": "A bond joins unlike atoms within 2.78 Å, so any between like atoms go uncounted. An atom is disturbed if its nearest shells, of twelve or more atoms, lie, as a root mean square, over a tenth of the shortest bond from their places in either grain. A hole's radius is the distance from its middle to the nearest nucleus. Counts are for one boundary.", "excess_volume_A3_per_A2": 0.28, "repeat_in_coincidence_cells": 1, "repeat's_area_A2": 11.3, "the_boundary's_plane_is": "no mirror or glide plane", "disturbed_atoms_per_nm2": 35.4, "net_bonds_missing_per_nm2": 8.9, "bonds_cut_in_separation_per_nm2": 17.7, "shortest_distances_A": {"bicrystal": {"N–N": 2.71, "N–Ta": 2.06, "Ta–Ta": 2.78}, "bulk": {"N–N": 2.88, "N–Ta": 2.23, "Ta–Ta": 2.88}}, "roomiest_hole's_radius_A": {"bicrystal": 2.07, "bulk": 1.84}}, "r²SCAN_sites": {"about": "The 4 most disturbed of the boundary's unlike sites, and then the bulk's.", "columns": ["element", "height_over_the_boundary_A", "in_each_repeat", "bonds", "shortest_bond_A", "mean_bond_A", "voronoi_volume_A3", "bader_charge_e"], "rows": [["Ta", -1.02, 1, 6, 2.13, 2.26, 11.6, 1.62], ["N", 1.44, 1, 6, 2.16, 2.27, 11.6, -1.67], ["N", -0.88, 1, 5, 2.06, 2.14, 11.1, -1.67], ["Ta", 1.12, 1, 5, 2.06, 2.21, 11.9, 1.59], ["Ta", "bulk", null, 6, 2.23, 2.23, 10.8, 1.66], ["N", "bulk", null, 6, 2.23, 2.23, 10.8, -1.66]]}, "r²SCAN_structure": {"about": "The relaxed bicrystal, in Cartesian Å. One boundary lies at z = 15.54, and the other at about 0.", "cell": [[2.937, 0.0, 0.0], [-1.468, 3.846, 0.0], [0.0, 0.0, 31.073]], "atoms": ["Ta 2.20 0.92 1.12", "N -0.73 3.05 1.44", "Ta 0.73 2.59 3.02", "N 2.20 0.95 3.37", "Ta 0.73 0.44 4.94", "N 0.73 2.64 5.26", "Ta -0.73 2.12 6.85", "N 0.73 0.48 7.17", "Ta 0.73 3.80 8.76", "N -0.73 2.16 9.08", "Ta 0.73 1.64 10.67", "N 2.20 0.00 10.99", "Ta -0.73 3.34 12.58", "N 0.73 1.69 12.91", "Ta 2.20 1.14 14.52", "N -0.73 3.45 14.66", "Ta -0.73 2.93 16.65", "N 2.20 0.79 16.98", "Ta 0.73 1.25 18.55", "N -0.73 2.90 18.90", "Ta 0.73 3.41 20.48", "N 0.73 1.21 20.80", "Ta 2.20 1.73 22.39", "N 0.73 3.37 22.71", "Ta 0.73 0.04 24.29", "N 2.20 1.68 24.61", "Ta 0.73 2.20 26.20", "N -0.73 3.84 26.52", "Ta 2.20 0.51 28.11", "N 0.73 2.16 28.45", "Ta -0.73 2.70 30.06", "N 2.20 0.39 30.19"]}, "notes_on_the_results": {"doubts": ["In r²SCAN, PBEsol and RPBE the cleaved cell is spin-polarised."]}, "run_times": ["search for the boundary's low forms, on the learned potential NEP89 (in LAMMPS) and the learned potential PET-MAD, 2 runs: 451 to 544 s each on 16 vCPUs (AMD EPYC).", "r²SCAN relaxation of the bulk, in our DFT code (2 atoms): 33 s on 16 vCPUs (AMD EPYC).", "r²SCAN relaxation of one form of the boundary, with single points of it and of the perfect crystal, in our DFT code (32 atoms): 223 s on 8 vCPUs (AMD EPYC).", "choice of the supercell (256 atoms): 1 s on 16 vCPUs (AMD EPYC).", "r²SCAN relaxation of the boundary's supercell, in our DFT code, 2 runs (256 atoms): 99 to 288 s each on 32 vCPUs (AMD EPYC).", "search for the weakest cut, on the learned potential PET-MAD (32 atoms): 33 s on 16 vCPUs (Intel Xeon).", "r²SCAN relaxation and single point of the cleaved cell, in our DFT code (32 atoms): 1,188 s on 16 vCPUs (AMD EPYC).", "r²SCAN single points of the bicrystal and the perfect crystal, in our DFT code (32 atoms): 269 s on 16 vCPUs (AMD EPYC).", "PBEsol relaxation of the bulk, in our DFT code (2 atoms): 27 s on 16 vCPUs (AMD EPYC).", "PBEsol single points of the bicrystal and the perfect crystal, in our DFT code (32 atoms): 258 s on 8 vCPUs (AMD EPYC).", "PBEsol single point of the cleaved cell, in our DFT code (32 atoms): 184 s on 16 vCPUs (AMD EPYC).", "RPBE relaxation of the bulk, in our DFT code (2 atoms): 26 s on 16 vCPUs (AMD EPYC).", "RPBE single points of the bicrystal and the perfect crystal, in our DFT code (32 atoms): 276 s on 8 vCPUs (AMD EPYC).", "RPBE single point of the cleaved cell, in our DFT code (32 atoms): 202 s on 16 vCPUs (AMD EPYC)."]}